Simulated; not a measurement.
{"material": "P4/mmm PdHg(101) on P2₁/m V₂O₅(001)", "family": "metals on semiconductors and insulators", "design": {"substrate": "V2O5", "film": "PdHg", "fit": 1}, "method": "One abrupt interface between two stoichiometric slabs in vacuum, at 0 K, with the film strained to the substrate. Indices are on the axes of each space group's standard setting. Each crystal was relaxed beforehand in r²SCAN+rVV10 in VASP. The learned potential PET-MAD ranked its faces and endings, and with D3 chose the arrangement, and but for magnetic metals and some other magnets set the film's thinning and inner displacements and each slab's far face, which DFT holds as they are. r²SCAN+rVV10 in our DFT code (PAW, 480 eV, dipole correction) relaxed up to 6 Å on each side of the interface, and the same atoms of each slab alone, for up to three pairs of endings. The values are those of the pair with the highest work of separation less the cost of its two cuts, which is the potential's less what the bare slabs gain in DFT. Band edges are those of the unstrained bulk crystals in HSE06, plus any spin–orbit shift from r²SCAN in VASP, lined up by the atoms' potentials in each slab's middle, and followed to the interface along any field there.", "check_against_measurements": {"summary": "The barriers were compared with published measurements on 249 pairs, whatever face was measured and with a pair's two barriers related by its measured gap, and were 0.45 eV off for electrons and 0.53 for holes (root mean square), with the largest misses on wide gaps. Their differences between two substrates under one metal beat predicting none, though for electrons only narrowly without the gaps of over 5 eV, but those between two metals on one substrate didn't: they were 0.44 eV off against 0.38, though 70% of those measured at 0.2 eV or more had the right sign. The works were compared with those of 62 pairs, mostly from liquid drops on ceramics or glass and then raised by 28% (the median by which the solid metals' calculated surface energies exceed their liquids' measured surface tensions), and were 0.76 J/m² too high on average, most of all on nitrides, SiC and diamond, and their differences were worse than predicting none (1.04 against 0.54 J/m²). The dipole is unchecked. Where two metals' barriers were calculated to differ by 0.65 eV or more, the measured difference was typically a third of that, so a ranking of metals is the calculation's, and may not hold in real contacts. The 25 electron barriers that were calculated at 0.6 eV or less, with 1.5 eV or more for holes, were 0.5 eV too low on average. About a fifth of the library was added after this comparison: most of its magnets, ordered alloys and semimetals, every crystal of over 24 atoms, and those with Pr, Nd or a noble gas. Eleven electron barriers with those metals, seven of them Cr's, were then 0.77 eV off, or 0.43 without Cr on BN, which was 2.2 eV too low. Three more were stopped unfinished.", "properties": {"electron barrier": {"bar": "missed, with an error in a change of substrate of 0.63 eV, against a bar of 0.40 and 1.31 for predicting no change", "least_change_taken_as_resolved": "0.65 eV"}, "hole barrier": {"bar": "missed, with an error in a change of substrate of 0.80 eV, against a bar of 0.40 and 1.71 for predicting no change", "least_change_taken_as_resolved": "0.8 eV"}}, "failed": {"a barrier's change between two metals on one substrate": "an error of 0.44 eV, against a bar of 0.40 and 0.38 for predicting no change", "work of separation": "an error in a change of 1.04 J/m², against a bar of 0.45 and 0.54 for predicting no change"}}, "known_limit": "Against measurements of liquid metals on crystals with a gap, this method's works of separation did worse than predicting no change. They are those of ideal, clean faces, and can be many times the measured ones, above all on diamond, SiC and nitrides.", "warnings": ["Nothing tests how far the two crystals would react in time, or whether this interface could be grown. Other faces, endings or oxygen contents can give very different values."], "caution": "Some of these results are doubtful; see the notes after them.", "substrate": {"formula": "V2O5", "space_group": "P2_1/m", "lattice_lengths_A": [6.248, 3.549, 6.996], "face": "(001)", "cells_in_the_ending": 1, "outer_planes_before_relaxing": "O, VO at 1.5 Å, O₂ at 2.2 Å, V at 2.8 Å", "on_the_relaxed_bare_face": "each element's outermost atom lies at a depth of 0.0 Å for O and 1.5 Å for V", "hse06_gap_eV": 2.83, "r2scan_rvv10_gap_without_spin_orbit_coupling_eV": 1.75, "spin_orbit_coupling_included": false, "bare_ionisation_energy_eV": 9.77, "bare_electron_affinity_eV": 6.94}, "film": {"formula": "PdHg", "space_group": "P4/mmm", "lattice_lengths_A": [3.03, 3.03, 3.791], "face": "(101)", "cells_in_the_ending": 1, "outer_planes_before_relaxing": "PdHg, PdHg at 2.4 Å", "on_the_relaxed_bare_face": "each element's outermost atom lies at a depth of 0.0 Å for Hg and 0.3 Å for Pd", "note": "The lattice lengths are the unstrained crystal's, and the bare levels the strained film's.", "bare_work_function_eV": 4.69}, "fit": "6 cells of PdHg(101) on 4 of V₂O₅(001), with [010] along [100], in 88.7 Å² and 228 atoms; the film is strained by +3.1% and −2.5% in the plane and −0.3% along its normal", "values": {"electron_barrier_eV": 0.34, "hole_barrier_eV": 2.49, "work_of_separation_J_per_m2": 0.72, "shortest_distance_across_A": 2.1, "interface_dipole_eV": -2.58}, "standard_errors": {"electron_barrier_eV": 0.2, "hole_barrier_eV": 0.2, "interface_dipole_eV": 0.2}, "definitions": {"electron_barrier_eV": "The substrate's conduction edge less the Fermi level.", "hole_barrier_eV": "The Fermi level less the substrate's valence edge.", "work_of_separation_J_per_m2": "The energy to part the interface into two relaxed slabs, with the film still strained.", "shortest_distance_across_A": "The shortest distance between an atom of the substrate and one of the film.", "interface_dipole_eV": "How far joining raises the film's levels against the substrate's, from where a common vacuum level puts them.", "standard_errors": "Rough allowances for tied endings, a field in a slab, charge in r²SCAN's bands or a semimetal's gap on the k-mesh. They aren't statistical, and leave out the method's own error."}, "search": ["the learned potential PET-MAD, with D3's dispersion, relaxed 32 placings, and has a work of separation of 0.76 J/m² for this one", "V₂O₅ ends, before relaxing and in one cell of its face, in O, VO at 1.5 Å, O₂ at 2.2 Å, V at 2.8 Å", "PdHg ends, before relaxing and in one cell of its face, in PdHg, PdHg at 2.4 Å", "PdHg's (101) is (111) on the fcc-like axes that are often used for it"], "other_endings": [], "bonding": "shortest distance across 2.10 Å (Pd–O, the film's atom first); contacts within 1.17 times their covalent radii and 0.7 Å of both atoms' shortest: Pd–O 3.4 per nm² at 2.10–2.37 Å", "structure": {"cell_A": [[0.0, 6.248, 0.0], [-14.196, 0.0, 0.0], [0.0, 0.0, 46.08]], "symbols": "O O V O O V O O V O O V O O O O V O O V O O V O O V O O O O V O O V O O V O O V O O O O V O O V O O V O O V O O O O V O O V O O V O O V O O O O V O O V O O V O O V O O O O V O O V O O V O O V O O O O V O O V O O V O O V O O O O V O O V O O V O O V O O O O V O O V O O V O O V O O O O V O O V O O V O O V O O O O V O O V O O V O O V O O Pd Hg Pd Hg Pd Hg Pd Hg Pd Hg Pd Hg Pd Hg Pd Hg Pd Hg Pd Hg Pd Hg Pd Hg Pd Hg Pd Hg Pd Hg Pd Hg Pd Hg Pd Hg Pd Hg Pd Hg Pd Hg Pd Hg Pd Hg Pd Hg Pd Hg Pd Hg Pd Hg Pd Hg Pd Hg Pd Hg", "substrate_atoms": 168, "positions_from_the_learned_potential_A": [[-7.98, 1.88, 6.81], [-7.99, 5.88, 8.19], [-7.98, 1.48, 8.31], [-9.76, 1.51, 8.92], [-7.99, 3.38, 9.05], [-7.99, 4.91, 9.61], [-9.76, 5.21, 10.07], [-7.99, 0.82, 10.55], [-9.76, 1.13, 11.0], [-9.76, 2.66, 11.53], [-7.99, 4.53, 11.7], [-9.76, 4.57, 12.3], [-9.76, 0.15, 12.43], [-7.99, 1.95, 13.8], [-9.76, 4.15, 13.81], [-7.99, 5.95, 15.18], [-7.99, 1.55, 15.32], [-9.76, 1.56, 15.92], [-7.99, 3.43, 16.08], [-7.99, 4.97, 16.61], [-9.76, 5.29, 17.08], [-7.99, 0.85, 17.52], [-9.76, 1.16, 17.99], [-9.76, 2.71, 18.53], [-7.99, 4.58, 18.68], [-9.76, 4.58, 19.28], [-9.76, 0.19, 19.42], [-7.99, 1.99, 20.79], [-9.76, 4.18, 20.8], [-8.0, 6.02, 22.22], [-7.99, 1.64, 22.31], [-9.76, 1.63, 22.95], [-7.99, 3.5, 23.09], [-7.99, 5.04, 23.61], [-9.76, 5.33, 24.14], [-7.99, 0.95, 24.6], [-9.76, 1.28, 24.98], [-9.76, 2.8, 25.54], [-7.97, 4.68, 25.73], [-9.76, 4.76, 26.25], [-9.76, 0.3, 26.48], [-9.78, 4.25, 27.78], [-4.43, 1.88, 6.81], [-4.44, 5.88, 8.19], [-4.43, 1.48, 8.31], [-6.21, 1.51, 8.92], [-4.44, 3.38, 9.05], [-4.44, 4.91, 9.61], [-6.21, 5.21, 10.07], [-4.44, 0.82, 10.55], [-6.21, 1.13, 11.0], [-6.21, 2.66, 11.53], [-4.44, 4.53, 11.7], [-6.21, 4.57, 12.3], [-6.21, 0.15, 12.43], [-4.44, 1.95, 13.8], [-6.21, 4.15, 13.81], [-4.44, 5.95, 15.18], [-4.44, 1.55, 15.32], [-6.21, 1.56, 15.92], [-4.44, 3.43, 16.08], [-4.44, 4.97, 16.61], [-6.21, 5.29, 17.08], [-4.44, 0.85, 17.52], [-6.21, 1.16, 17.99], [-6.21, 2.71, 18.53], [-4.44, 4.58, 18.68], [-6.21, 4.58, 19.28], [-6.21, 0.19, 19.42], [-4.44, 1.99, 20.79], [-6.21, 4.18, 20.8], [-4.46, 6.02, 22.18], [-4.45, 1.62, 22.3], [-6.22, 1.63, 22.93], [-4.45, 3.49, 23.05], [-4.45, 5.03, 23.58], [-6.22, 5.33, 24.1], [-4.44, 0.96, 24.56], [-6.21, 1.29, 24.96], [-6.21, 2.8, 25.53], [-4.43, 4.68, 25.61], [-6.18, 4.76, 26.23], [-6.18, 0.29, 26.46], [-6.02, 4.26, 27.77], [-0.88, 1.88, 6.81], [-0.89, 5.88, 8.19], [-0.89, 1.48, 8.31], [-2.66, 1.51, 8.92], [-0.89, 3.38, 9.05], [-0.89, 4.91, 9.61], [-2.66, 5.21, 10.07], [-0.89, 0.82, 10.55], [-2.67, 1.13, 11.0], [-2.66, 2.66, 11.53], [-0.89, 4.53, 11.7], [-2.66, 4.57, 12.3], [-2.66, 0.15, 12.43], [-0.89, 1.95, 13.8], [-2.66, 4.15, 13.81], [-0.89, 5.95, 15.18], [-0.89, 1.55, 15.32], [-2.66, 1.56, 15.92], [-0.89, 3.43, 16.08], [-0.89, 4.97, 16.61], [-2.66, 5.29, 17.08], [-0.89, 0.85, 17.52], [-2.66, 1.16, 17.99], [-2.66, 2.71, 18.53], [-0.89, 4.58, 18.68], [-2.66, 4.58, 19.28], [-2.66, 0.19, 19.42], [-0.89, 1.99, 20.79], [-2.66, 4.18, 20.8], [-0.87, 6.02, 22.18], [-0.88, 1.62, 22.3], [-2.66, 1.62, 22.92], [-0.88, 3.49, 23.05], [-0.88, 5.03, 23.57], [-2.66, 5.33, 24.05], [-0.89, 0.96, 24.56], [-2.67, 1.29, 24.92], [-2.66, 2.8, 25.49], [-0.89, 4.68, 25.61], [-2.66, 4.77, 26.17], [-2.66, 0.29, 26.42], [-2.66, 4.25, 27.7], [-11.53, 1.88, 6.81], [-11.54, 5.88, 8.19], [-11.53, 1.48, 8.31], [-13.31, 1.51, 8.92], [-11.54, 3.38, 9.05], [-11.54, 4.91, 9.61], [-13.31, 5.21, 10.07], [-11.54, 0.82, 10.55], [-13.31, 1.13, 11.0], [-13.31, 2.66, 11.53], [-11.54, 4.53, 11.7], [-13.31, 4.57, 12.3], [-13.31, 0.15, 12.43], [-11.53, 1.95, 13.8], [-13.31, 4.15, 13.81], [-11.53, 5.95, 15.18], [-11.53, 1.55, 15.32], [-13.31, 1.56, 15.92], [-11.53, 3.43, 16.08], [-11.53, 4.97, 16.61], [-13.31, 5.29, 17.08], [-11.53, 0.85, 17.52], [-13.31, 1.16, 17.99], [-13.31, 2.71, 18.53], [-11.53, 4.58, 18.68], [-13.31, 4.58, 19.28], [-13.31, 0.19, 19.42], [-11.53, 1.99, 20.79], [-13.31, 4.18, 20.8], [-11.51, 6.02, 22.22], [-11.53, 1.64, 22.31], [-13.3, 1.63, 22.94], [-11.53, 3.5, 23.08], [-11.53, 5.04, 23.61], [-13.31, 5.33, 24.09], [-11.54, 0.95, 24.6], [-13.31, 1.29, 24.96], [-13.31, 2.79, 25.53], [-11.56, 4.68, 25.72], [-13.34, 4.76, 26.23], [-13.33, 0.29, 26.45], [-13.49, 4.27, 27.78], [-13.41, 4.23, 38.99], [-11.07, 5.79, 39.27], [-11.36, 4.23, 36.76], [-13.75, 5.79, 36.74], [-14.1, 4.23, 34.43], [-11.73, 5.79, 34.43], [-12.11, 4.23, 32.06], [-0.27, 5.78, 32.12], [-0.5, 4.23, 29.86], [-12.3, 5.85, 29.66], [-8.68, 4.23, 38.99], [-6.34, 5.79, 39.27], [-6.63, 4.23, 36.76], [-9.01, 5.79, 36.74], [-9.37, 4.23, 34.43], [-7.0, 5.79, 34.43], [-7.4, 4.23, 32.07], [-9.74, 5.8, 32.12], [-10.01, 4.22, 29.89], [-7.61, 5.84, 29.65], [-3.95, 4.23, 38.99], [-1.6, 5.79, 39.27], [-1.89, 4.23, 36.76], [-4.28, 5.79, 36.74], [-4.64, 4.23, 34.43], [-2.27, 5.79, 34.43], [-2.65, 4.23, 32.02], [-5.0, 5.78, 32.12], [-5.27, 4.23, 29.87], [-2.86, 5.85, 29.67], [-13.41, 1.11, 38.99], [-11.07, 2.67, 39.27], [-11.36, 1.11, 36.76], [-13.75, 2.67, 36.74], [-14.1, 1.11, 34.43], [-11.73, 2.67, 34.43], [-12.13, 1.11, 32.1], [-0.27, 2.69, 32.12], [-0.49, 1.11, 29.9], [-12.32, 2.62, 29.63], [-8.68, 1.11, 38.99], [-6.34, 2.67, 39.27], [-6.63, 1.11, 36.76], [-9.01, 2.67, 36.74], [-9.37, 1.11, 34.43], [-7.0, 2.67, 34.43], [-7.39, 1.11, 32.1], [-9.74, 2.67, 32.13], [-9.96, 1.12, 29.85], [-7.61, 2.63, 29.64], [-3.95, 1.11, 38.99], [-1.6, 2.67, 39.27], [-1.89, 1.11, 36.76], [-4.28, 2.67, 36.74], [-4.64, 1.11, 34.43], [-2.27, 2.67, 34.43], [-2.66, 1.12, 32.09], [-5.0, 2.68, 32.12], [-5.26, 1.11, 29.89], [-2.86, 2.61, 29.61]], "relaxed_positions_A": [[-7.98, 1.88, 6.81], [-7.99, 5.88, 8.19], [-7.98, 1.48, 8.31], [-9.76, 1.51, 8.92], [-7.99, 3.38, 9.05], [-7.99, 4.91, 9.61], [-9.76, 5.21, 10.07], [-7.99, 0.82, 10.55], [-9.76, 1.13, 11.0], [-9.76, 2.66, 11.53], [-7.99, 4.53, 11.7], [-9.76, 4.57, 12.3], [-9.76, 0.15, 12.43], [-7.99, 1.95, 13.8], [-9.76, 4.15, 13.81], [-7.99, 5.95, 15.18], [-7.99, 1.55, 15.32], [-9.76, 1.56, 15.92], [-7.99, 3.43, 16.08], [-7.99, 4.97, 16.61], [-9.76, 5.29, 17.08], [-7.99, 0.85, 17.52], [-9.76, 1.16, 17.99], [-9.76, 2.71, 18.53], [-7.99, 4.58, 18.68], [-9.76, 4.58, 19.28], [-9.76, 0.19, 19.42], [-7.99, 1.99, 20.79], [-9.76, 4.18, 20.8], [-8.0, 6.01, 22.22], [-7.99, 1.65, 22.32], [-9.76, 1.61, 22.93], [-8.0, 3.49, 23.08], [-7.99, 5.04, 23.61], [-9.77, 5.32, 24.15], [-7.99, 0.91, 24.57], [-9.76, 1.24, 25.0], [-9.76, 2.77, 25.55], [-7.98, 4.66, 25.72], [-9.77, 4.68, 26.23], [-9.76, 0.26, 26.46], [-9.77, 4.24, 27.79], [-4.43, 1.88, 6.81], [-4.44, 5.88, 8.19], [-4.43, 1.48, 8.31], [-6.21, 1.51, 8.92], [-4.44, 3.38, 9.05], [-4.44, 4.91, 9.61], [-6.21, 5.21, 10.07], [-4.44, 0.82, 10.55], [-6.21, 1.13, 11.0], [-6.21, 2.66, 11.53], [-4.44, 4.53, 11.7], [-6.21, 4.57, 12.3], [-6.21, 0.15, 12.43], [-4.44, 1.95, 13.8], [-6.21, 4.15, 13.81], [-4.44, 5.95, 15.18], [-4.44, 1.55, 15.32], [-6.21, 1.56, 15.92], [-4.44, 3.43, 16.08], [-4.44, 4.97, 16.61], [-6.21, 5.29, 17.08], [-4.44, 0.85, 17.52], [-6.21, 1.16, 17.99], [-6.21, 2.71, 18.53], [-4.44, 4.58, 18.68], [-6.21, 4.58, 19.28], [-6.21, 0.19, 19.42], [-4.44, 1.99, 20.79], [-6.21, 4.18, 20.8], [-4.45, 6.01, 22.19], [-4.44, 1.64, 22.31], [-6.22, 1.61, 22.92], [-4.45, 3.49, 23.05], [-4.44, 5.03, 23.58], [-6.22, 5.33, 24.11], [-4.44, 0.92, 24.54], [-6.21, 1.24, 24.98], [-6.21, 2.77, 25.54], [-4.43, 4.66, 25.63], [-6.19, 4.69, 26.22], [-6.2, 0.26, 26.45], [-6.06, 4.24, 27.78], [-0.88, 1.88, 6.81], [-0.89, 5.88, 8.19], [-0.89, 1.48, 8.31], [-2.66, 1.51, 8.92], [-0.89, 3.38, 9.05], [-0.89, 4.91, 9.61], [-2.66, 5.21, 10.07], [-0.89, 0.82, 10.55], [-2.67, 1.13, 11.0], [-2.66, 2.66, 11.53], [-0.89, 4.53, 11.7], [-2.66, 4.57, 12.3], [-2.66, 0.15, 12.43], [-0.89, 1.95, 13.8], [-2.66, 4.15, 13.81], [-0.89, 5.95, 15.18], [-0.89, 1.55, 15.32], [-2.66, 1.56, 15.92], [-0.89, 3.43, 16.08], [-0.89, 4.97, 16.61], [-2.66, 5.29, 17.08], [-0.89, 0.85, 17.52], [-2.66, 1.16, 17.99], [-2.66, 2.71, 18.53], [-0.89, 4.58, 18.68], [-2.66, 4.58, 19.28], [-2.66, 0.19, 19.42], [-0.89, 1.99, 20.79], [-2.66, 4.18, 20.8], [-0.87, 6.01, 22.19], [-0.88, 1.64, 22.31], [-2.66, 1.61, 22.91], [-0.88, 3.49, 23.05], [-0.88, 5.03, 23.58], [-2.66, 5.33, 24.07], [-0.89, 0.92, 24.55], [-2.66, 1.25, 24.95], [-2.67, 2.77, 25.51], [-0.9, 4.66, 25.63], [-2.66, 4.7, 26.18], [-2.66, 0.25, 26.42], [-2.65, 4.22, 27.73], [-11.53, 1.88, 6.81], [-11.54, 5.88, 8.19], [-11.53, 1.48, 8.31], [-13.31, 1.51, 8.92], [-11.54, 3.38, 9.05], [-11.54, 4.91, 9.61], [-13.31, 5.21, 10.07], [-11.54, 0.82, 10.55], [-13.31, 1.13, 11.0], [-13.31, 2.66, 11.53], [-11.54, 4.53, 11.7], [-13.31, 4.57, 12.3], [-13.31, 0.15, 12.43], [-11.53, 1.95, 13.8], [-13.31, 4.15, 13.81], [-11.53, 5.95, 15.18], [-11.53, 1.55, 15.32], [-13.31, 1.56, 15.92], [-11.53, 3.43, 16.08], [-11.53, 4.97, 16.61], [-13.31, 5.29, 17.08], [-11.53, 0.85, 17.52], [-13.31, 1.16, 17.99], [-13.31, 2.71, 18.53], [-11.53, 4.58, 18.68], [-13.31, 4.58, 19.28], [-13.31, 0.19, 19.42], [-11.53, 1.99, 20.79], [-13.31, 4.18, 20.8], [-11.53, 6.01, 22.22], [-11.53, 1.65, 22.32], [-13.3, 1.61, 22.93], [-11.53, 3.49, 23.08], [-11.54, 5.04, 23.61], [-13.31, 5.33, 24.11], [-11.54, 0.91, 24.57], [-13.31, 1.25, 24.98], [-13.32, 2.77, 25.56], [-11.56, 4.66, 25.73], [-13.34, 4.69, 26.24], [-13.33, 0.25, 26.45], [-13.51, 4.26, 27.81], [-13.31, 4.23, 38.98], [-10.97, 5.8, 39.26], [-11.26, 4.23, 36.74], [-13.65, 5.8, 36.72], [-14.0, 4.23, 34.41], [-11.63, 5.8, 34.41], [-12.05, 4.23, 32.05], [-0.2, 5.78, 32.1], [-0.56, 4.24, 29.83], [-12.35, 5.85, 29.65], [-8.58, 4.23, 38.98], [-6.24, 5.8, 39.26], [-6.53, 4.23, 36.74], [-8.92, 5.8, 36.72], [-9.27, 4.23, 34.41], [-6.9, 5.8, 34.41], [-7.33, 4.23, 32.07], [-9.67, 5.79, 32.12], [-10.06, 4.24, 29.87], [-7.66, 5.83, 29.66], [-3.85, 4.23, 38.98], [-1.5, 5.8, 39.26], [-1.79, 4.23, 36.74], [-4.18, 5.8, 36.72], [-4.54, 4.23, 34.41], [-2.17, 5.8, 34.41], [-2.58, 4.23, 32.02], [-4.93, 5.78, 32.1], [-5.32, 4.24, 29.85], [-2.92, 5.85, 29.65], [-13.31, 1.11, 38.98], [-10.97, 2.67, 39.26], [-11.26, 1.11, 36.74], [-13.65, 2.67, 36.72], [-14.0, 1.11, 34.41], [-11.63, 2.67, 34.41], [-12.06, 1.11, 32.08], [-0.2, 2.69, 32.1], [-0.55, 1.11, 29.88], [-12.36, 2.63, 29.64], [-8.58, 1.11, 38.98], [-6.24, 2.67, 39.26], [-6.53, 1.11, 36.74], [-8.92, 2.67, 36.72], [-9.27, 1.11, 34.41], [-6.9, 2.67, 34.41], [-7.32, 1.11, 32.09], [-9.67, 2.67, 32.12], [-10.01, 1.11, 29.87], [-7.66, 2.65, 29.66], [-3.85, 1.11, 38.98], [-1.5, 2.67, 39.26], [-1.79, 1.11, 36.74], [-4.18, 2.67, 36.72], [-4.54, 1.11, 34.41], [-2.17, 2.67, 34.41], [-2.59, 1.11, 32.07], [-4.93, 2.69, 32.1], [-5.32, 1.11, 29.88], [-2.92, 2.61, 29.64]], "largest_force_eV_per_A": 0.024}, "notes_on_the_results": {"warnings": ["The Fermi level has reached r²SCAN's own conduction band, whose carriers hold it back, so the barriers are less sure. The edges are read just behind the relaxed atoms."]}, "run_times": ["structure search with the learned potential PET-MAD and D3 (228 atoms): 561 s on 16 vCPUs (AMD EPYC).", "r²SCAN+rVV10 potentials and edges of a bulk crystal in our DFT code (14 atoms): 6 s on 16 vCPUs (AMD EPYC).", "HSE06 band edges of a bulk crystal in our DFT code (14 atoms): 11 s on 16 vCPUs (AMD EPYC).", "r²SCAN+rVV10 relaxation of a slab in our DFT code, 3 runs (60 to 228 atoms): 221 to 2,275 s each on 16 vCPUs (AMD EPYC, Intel Xeon).", "r²SCAN+rVV10 single point of a slab in our DFT code (228 atoms): 245 s on 60 vCPUs (AMD EPYC).", "r²SCAN+rVV10 single point of a slab in our DFT code, 2 runs (60 to 168 atoms): 156 to 469 s each on 16 vCPUs (Intel Xeon)."]}